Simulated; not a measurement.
{"formula": "K4HgBr6", "space_group": "P4/mnc", "property": "Bader charges", "method": {"name": "r²SCAN+rVV10, with Bader's analysis of the density", "program": "our DFT code", "known_error": "In our tests on over 100 crystals, our DFT code's and VASP's mean charges of an element differed by 0.01 e in the median, and by about 0.3 e at most, in perchlorates, where our DFT code's match a calculation with all the electrons."}, "notes": ["Sites are numbered by element in the order of the structure's list, and are given only where an element's atoms differ by 0.05 e or more.", "A Bader charge is not an oxidation state: in a salt it's usually smaller, and in an alloy it also counts how the atoms share the space.", "Our own script averages the atoms' charges, and gives any maximum of the density on a bond between two like atoms of a non-metal or metalloid to those atoms.", "The values leave out spin–orbit coupling.", "The remaining notes are on the crystal's structure and ground state.", "The gap of a halide in r²SCAN+rVV10 is typically 25 to 35% too narrow, by our tests."], "structure": {"cell": {"a": 8.851, "c": 8.694}, "sites": [["K", "8g", 0.1534, 0.6534, 0.25], ["Hg", "2a", 0, 0, 0], ["Br", "4e", 0, 0, 0.2924], ["Br", "8h", 0.1283, 0.3266, 0]], "relaxed_in": "r²SCAN+rVV10", "starting_structure": "a guess, made by putting other elements into another crystal's structure, and relaxing or resizing it with learned potentials"}, "values": {"mean_charges_e": {"K": 0.84, "Hg": 0.68, "Br": -0.68}, "charges_of_unlike_sites_e": {"Br1": -0.5, "Br2": -0.77}, "mean_basin_volumes_Å3": {"K": 21.2, "Hg": 22.2, "Br": 38.9}}, "ground_state": {"method": "r²SCAN+rVV10", "program": "our DFT code", "energy_above_hull_meV_per_atom": 0, "magnetic_order": "none"}, "run_times": {"this_property": ["Our DFT code, r²SCAN+rVV10 single point with Bader charges (22 atoms, 54 k-points): 63 s on 4 vCPUs (Intel Xeon)."]}}